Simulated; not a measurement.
{"material": "P4₂/mnm IrO₂(100) on Pbcn AlTaO₄(010)", "family": "metals on semiconductors and insulators", "design": {"substrate": "AlTaO4", "film": "IrO2", "fit": 1}, "method": "One abrupt interface between two stoichiometric slabs in vacuum, at 0 K, with the film strained to the substrate. Indices are on the axes of each space group's standard setting. Each crystal was relaxed beforehand in r²SCAN+rVV10 in VASP. The learned potential PET-MAD ranked its faces and endings, and with D3 chose the arrangement, and but for magnetic metals and some other magnets set the film's thinning and inner displacements and each slab's far face, which DFT holds as they are. r²SCAN+rVV10 in our DFT code (PAW, 480 eV, dipole correction) relaxed up to 6 Å on each side of the interface, and the same atoms of each slab alone, for up to three pairs of endings. The values are those of the pair with the highest work of separation less the cost of its two cuts, which is the potential's less what the bare slabs gain in DFT. Band edges are those of the unstrained bulk crystals in HSE06, plus any spin–orbit shift from r²SCAN in VASP, lined up by the atoms' potentials in each slab's middle, and followed to the interface along any field there.", "check_against_measurements": {"summary": "The barriers were compared with published measurements on 249 pairs, whatever face was measured and with a pair's two barriers related by its measured gap, and were 0.45 eV off for electrons and 0.53 for holes (root mean square), with the largest misses on wide gaps. Their differences between two substrates under one metal beat predicting none, though for electrons only narrowly without the gaps of over 5 eV, but those between two metals on one substrate didn't: they were 0.44 eV off against 0.38, though 70% of those measured at 0.2 eV or more had the right sign. The works were compared with those of 62 pairs, mostly from liquid drops on ceramics or glass and then raised by 28% (the median by which the solid metals' calculated surface energies exceed their liquids' measured surface tensions), and were 0.76 J/m² too high on average, most of all on nitrides, SiC and diamond, and their differences were worse than predicting none (1.04 against 0.54 J/m²). The dipole is unchecked. Where two metals' barriers were calculated to differ by 0.65 eV or more, the measured difference was typically a third of that, so a ranking of metals is the calculation's, and may not hold in real contacts. The 25 electron barriers that were calculated at 0.6 eV or less, with 1.5 eV or more for holes, were 0.5 eV too low on average. About a fifth of the library was added after this comparison: most of its magnets, ordered alloys and semimetals, every crystal of over 24 atoms, and those with Pr, Nd or a noble gas. Eleven electron barriers with those metals, seven of them Cr's, were then 0.77 eV off, or 0.43 without Cr on BN, which was 2.2 eV too low. Three more were stopped unfinished.", "properties": {"electron barrier": {"bar": "missed, with an error in a change of substrate of 0.63 eV, against a bar of 0.40 and 1.31 for predicting no change", "least_change_taken_as_resolved": "0.65 eV"}, "hole barrier": {"bar": "missed, with an error in a change of substrate of 0.80 eV, against a bar of 0.40 and 1.71 for predicting no change", "least_change_taken_as_resolved": "0.8 eV"}}, "failed": {"a barrier's change between two metals on one substrate": "an error of 0.44 eV, against a bar of 0.40 and 0.38 for predicting no change", "work of separation": "an error in a change of 1.04 J/m², against a bar of 0.45 and 0.54 for predicting no change"}}, "known_limit": "Against measurements of liquid metals on crystals with a gap, this method's works of separation did worse than predicting no change. They are those of ideal, clean faces, and can be many times the measured ones, above all on diamond, SiC and nitrides.", "warnings": ["Nothing tests how far the two crystals would react in time, or whether this interface could be grown. Other faces, endings or oxygen contents can give very different values."], "substrate": {"formula": "AlTaO4", "space_group": "Pbcn", "lattice_lengths_A": [4.462, 11.259, 4.749], "face": "(010)", "cells_in_the_ending": 1, "outer_planes_before_relaxing": "AlO₂, TaO₂ at 1.4 Å, TaO₂ at 2.9 Å", "on_the_relaxed_bare_face": "each element's outermost atom lies at a depth of 0.0 Å for O, 0.4 Å for Al and 1.2 Å for Ta", "hse06_gap_eV": 4.98, "r2scan_rvv10_gap_without_spin_orbit_coupling_eV": 3.94, "spin_orbit_coupling_included": true, "bare_ionisation_energy_eV": 7.74, "bare_electron_affinity_eV": 2.75}, "film": {"formula": "IrO2", "space_group": "P4_2/mnm", "lattice_lengths_A": [4.47, 4.47, 3.159], "face": "(100)", "cells_in_the_ending": 1, "outer_planes_before_relaxing": "O, Ir at 0.9 Å, O at 1.7 Å, O at 2.2 Å", "on_the_relaxed_bare_face": "each element's outermost atom lies at a depth of 0.0 Å for O and 0.9 Å for Ir", "note": "The lattice lengths are the unstrained crystal's, and the bare levels the strained film's.", "bare_work_function_eV": 6.14}, "fit": "3 cells of IrO₂(100) on 2 of AlTaO₄(010), with [010] along [100], in 42.4 Å² and 150 atoms; the film is strained by +0.2% and −0.2% in the plane and +0.1% along its normal", "values": {"electron_barrier_eV": 2.61, "hole_barrier_eV": 2.38, "work_of_separation_J_per_m2": 1.49, "shortest_distance_across_A": 1.8, "interface_dipole_eV": 0.78}, "standard_errors": {}, "definitions": {"electron_barrier_eV": "The substrate's conduction edge less the Fermi level.", "hole_barrier_eV": "The Fermi level less the substrate's valence edge.", "work_of_separation_J_per_m2": "The energy to part the interface into two relaxed slabs, with the film still strained.", "shortest_distance_across_A": "The shortest distance between an atom of the substrate and one of the film.", "interface_dipole_eV": "How far joining raises the film's levels against the substrate's, from where a common vacuum level puts them."}, "search": ["the learned potential PET-MAD, with D3's dispersion, relaxed 32 placings, and has a work of separation of 1.30 J/m² for this one", "AlTaO₄ ends, before relaxing and in one cell of its face, in AlO₂, TaO₂ at 1.4 Å, TaO₂ at 2.9 Å", "IrO₂ ends, before relaxing and in one cell of its face, in O, Ir at 0.9 Å, O at 1.7 Å, O at 2.2 Å"], "other_endings": [], "bonding": "shortest distance across 1.80 Å (O–Al, the film's atom first); contacts within 1.17 times their covalent radii and 0.7 Å of both atoms' shortest: O–Al 4.7 per nm² at 1.80–1.81 Å, Ir–O 4.7 per nm² at 2.10–2.17 Å", "structure": {"cell_A": [[4.462, 0.0, 0.0], [0.0, 9.498, 0.0], [0.0, 0.0, 50.4]], "symbols": "O O Al Ta O O O O Ta Al O O O O Al Ta O O O O Ta Al O O O O Al Ta O O O O Ta Al O O O O Al Ta O O O O Ta Al O O O O Al Ta O O O O Ta Al O O O O Al Ta O O O O Ta Al O O O O Al Ta O O O O Ta Al O O O O Al Ta O O O O Ta Al O O O Ir O O Ir O O Ir O O Ir O O Ir O O Ir O O Ir O O Ir O O Ir O O Ir O O Ir O O Ir O O Ir O O Ir O O Ir O O Ir O O Ir O O Ir O", "substrate_atoms": 96, "positions_from_the_learned_potential_A": [[1.18, 4.62, 7.29], [3.28, 2.5, 7.29], [0.0, 1.19, 7.65], [2.23, 3.56, 8.47], [0.96, 2.09, 8.83], [3.5, 0.29, 8.83], [1.24, 4.4, 10.21], [3.22, 2.72, 10.21], [4.46, 1.19, 10.51], [2.23, 3.56, 11.57], [1.19, 2.02, 11.71], [3.27, 0.36, 11.71], [3.27, 2.74, 12.99], [1.19, 4.39, 12.99], [2.23, 1.19, 13.08], [0.0, 3.56, 14.24], [3.24, 0.39, 14.46], [1.22, 1.99, 14.46], [3.45, 2.76, 15.87], [1.01, 4.36, 15.87], [2.23, 1.19, 16.08], [0.0, 3.56, 17.25], [3.42, 0.36, 17.34], [1.04, 2.01, 17.34], [1.04, 4.39, 18.62], [3.42, 2.74, 18.62], [0.0, 1.19, 18.71], [2.23, 3.56, 19.87], [1.01, 1.99, 20.09], [3.45, 0.39, 20.09], [1.22, 4.36, 21.5], [3.24, 2.76, 21.5], [0.0, 1.19, 21.71], [2.23, 3.56, 22.88], [1.19, 2.01, 22.97], [3.27, 0.36, 22.97], [3.27, 2.72, 24.25], [1.18, 4.38, 24.23], [2.23, 1.18, 24.38], [0.01, 3.54, 25.46], [3.19, 0.36, 25.79], [1.26, 2.01, 25.76], [3.65, 2.59, 27.2], [0.88, 4.49, 27.03], [2.25, 1.21, 27.48], [0.04, 3.69, 28.37], [3.12, 0.09, 28.65], [1.47, 2.47, 28.81], [1.18, 9.37, 7.29], [3.28, 7.25, 7.29], [0.0, 5.94, 7.65], [2.23, 8.31, 8.47], [0.96, 6.83, 8.83], [3.5, 5.04, 8.83], [1.24, 9.15, 10.21], [3.22, 7.47, 10.21], [4.46, 5.94, 10.51], [2.23, 8.31, 11.57], [1.19, 6.77, 11.71], [3.27, 5.1, 11.71], [3.27, 7.49, 12.99], [1.19, 9.13, 12.99], [2.23, 5.94, 13.08], [0.0, 8.31, 14.24], [3.24, 5.14, 14.46], [1.22, 6.74, 14.46], [3.45, 7.51, 15.87], [1.01, 9.11, 15.87], [2.23, 5.94, 16.08], [0.0, 8.31, 17.25], [3.42, 5.11, 17.34], [1.04, 6.76, 17.34], [1.04, 9.13, 18.62], [3.42, 7.49, 18.62], [0.0, 5.94, 18.71], [2.23, 8.31, 19.87], [1.01, 6.74, 20.09], [3.45, 5.14, 20.09], [1.22, 9.11, 21.5], [3.24, 7.51, 21.5], [0.0, 5.94, 21.71], [2.23, 8.31, 22.88], [1.19, 6.76, 22.97], [3.27, 5.11, 22.97], [3.28, 7.51, 24.28], [1.18, 9.15, 24.27], [2.23, 5.94, 24.33], [4.46, 8.34, 25.52], [3.21, 5.09, 25.66], [1.24, 6.8, 25.69], [3.58, 7.38, 27.17], [0.89, 9.19, 27.28], [2.24, 5.93, 27.31], [4.4, 8.24, 28.51], [3.1, 4.8, 28.4], [1.37, 6.78, 28.82], [2.71, 9.26, 43.11], [3.25, 1.35, 42.12], [4.17, 9.26, 41.28], [1.93, 1.35, 40.73], [1.06, 9.27, 39.88], [0.19, 1.35, 39.03], [2.42, 9.26, 38.48], [3.28, 1.35, 37.62], [4.16, 9.26, 36.79], [1.93, 1.35, 36.22], [1.05, 9.26, 35.38], [0.17, 1.35, 34.58], [2.37, 9.25, 33.95], [3.31, 1.36, 33.16], [4.19, 9.25, 32.44], [2.03, 1.34, 31.71], [1.0, 9.3, 31.05], [0.0, 1.34, 30.44], [2.71, 2.93, 43.11], [3.25, 4.52, 42.12], [4.17, 2.93, 41.28], [1.93, 4.52, 40.73], [1.06, 2.93, 39.88], [0.19, 4.52, 39.03], [2.42, 2.93, 38.48], [3.28, 4.52, 37.62], [4.16, 2.93, 36.79], [1.93, 4.51, 36.22], [1.06, 2.94, 35.38], [0.14, 4.52, 34.57], [2.39, 2.95, 33.94], [3.3, 4.53, 33.09], [4.33, 2.97, 32.43], [2.04, 4.55, 31.56], [1.06, 2.88, 30.88], [0.26, 4.43, 30.01], [2.71, 6.1, 43.11], [3.25, 7.68, 42.12], [4.17, 6.1, 41.28], [1.93, 7.68, 40.73], [1.06, 6.1, 39.88], [0.19, 7.68, 39.03], [2.42, 6.1, 38.48], [3.28, 7.68, 37.62], [4.16, 6.1, 36.79], [1.93, 7.68, 36.22], [1.05, 6.09, 35.38], [0.15, 7.67, 34.56], [2.37, 6.08, 33.93], [3.27, 7.65, 33.12], [4.28, 6.07, 32.35], [1.94, 7.67, 31.66], [0.96, 6.17, 30.78], [4.32, 7.8, 30.28]], "relaxed_positions_A": [[1.18, 4.62, 7.29], [3.28, 2.5, 7.29], [0.0, 1.19, 7.65], [2.23, 3.56, 8.47], [0.96, 2.09, 8.83], [3.5, 0.29, 8.83], [1.24, 4.4, 10.21], [3.22, 2.72, 10.21], [4.46, 1.19, 10.51], [2.23, 3.56, 11.57], [1.19, 2.02, 11.71], [3.27, 0.36, 11.71], [3.27, 2.74, 12.99], [1.19, 4.39, 12.99], [2.23, 1.19, 13.08], [0.0, 3.56, 14.24], [3.24, 0.39, 14.46], [1.22, 1.99, 14.46], [3.45, 2.76, 15.87], [1.01, 4.36, 15.87], [2.23, 1.19, 16.08], [0.0, 3.56, 17.25], [3.42, 0.36, 17.34], [1.04, 2.01, 17.34], [1.04, 4.39, 18.62], [3.42, 2.74, 18.62], [0.0, 1.19, 18.71], [2.23, 3.56, 19.87], [1.01, 1.99, 20.09], [3.45, 0.39, 20.09], [1.22, 4.36, 21.5], [3.24, 2.76, 21.5], [0.0, 1.19, 21.71], [2.23, 3.56, 22.88], [1.19, 2.01, 22.97], [3.27, 0.36, 22.97], [3.26, 2.71, 24.24], [1.18, 4.38, 24.22], [2.23, 1.18, 24.38], [0.01, 3.54, 25.46], [3.18, 0.35, 25.8], [1.26, 2.01, 25.76], [3.66, 2.56, 27.2], [0.86, 4.5, 27.02], [2.23, 1.22, 27.49], [0.03, 3.7, 28.37], [3.01, 0.05, 28.71], [1.49, 2.52, 28.76], [1.18, 9.37, 7.29], [3.28, 7.25, 7.29], [0.0, 5.94, 7.65], [2.23, 8.31, 8.47], [0.96, 6.83, 8.83], [3.5, 5.04, 8.83], [1.24, 9.15, 10.21], [3.22, 7.47, 10.21], [4.46, 5.94, 10.51], [2.23, 8.31, 11.57], [1.19, 6.77, 11.71], [3.27, 5.1, 11.71], [3.27, 7.49, 12.99], [1.19, 9.13, 12.99], [2.23, 5.94, 13.08], [0.0, 8.31, 14.24], [3.24, 5.14, 14.46], [1.22, 6.74, 14.46], [3.45, 7.51, 15.87], [1.01, 9.11, 15.87], [2.23, 5.94, 16.08], [0.0, 8.31, 17.25], [3.42, 5.11, 17.34], [1.04, 6.76, 17.34], [1.04, 9.13, 18.62], [3.42, 7.49, 18.62], [0.0, 5.94, 18.71], [2.23, 8.31, 19.87], [1.01, 6.74, 20.09], [3.45, 5.14, 20.09], [1.22, 9.11, 21.5], [3.24, 7.51, 21.5], [0.0, 5.94, 21.71], [2.23, 8.31, 22.88], [1.19, 6.76, 22.97], [3.27, 5.11, 22.97], [3.28, 7.51, 24.27], [1.18, 9.15, 24.27], [2.23, 5.94, 24.33], [4.46, 8.34, 25.52], [3.21, 5.09, 25.66], [1.24, 6.8, 25.68], [3.58, 7.38, 27.17], [0.84, 9.22, 27.27], [2.23, 5.93, 27.32], [4.36, 8.26, 28.52], [3.08, 4.77, 28.39], [1.4, 6.81, 28.8], [2.74, 9.28, 43.04], [3.28, 1.36, 42.05], [4.21, 9.28, 41.21], [1.97, 1.36, 40.66], [1.09, 9.28, 39.81], [0.22, 1.36, 38.95], [2.45, 9.28, 38.41], [3.32, 1.36, 37.55], [4.19, 9.27, 36.72], [1.96, 1.36, 36.15], [1.09, 9.27, 35.32], [0.22, 1.36, 34.51], [2.44, 9.27, 33.89], [3.36, 1.37, 33.1], [4.3, 9.27, 32.38], [2.08, 1.36, 31.65], [1.08, 9.33, 30.92], [0.07, 1.36, 30.35], [2.74, 2.94, 43.04], [3.28, 4.53, 42.05], [4.21, 2.94, 41.21], [1.97, 4.53, 40.66], [1.09, 2.94, 39.81], [0.22, 4.53, 38.95], [2.45, 2.94, 38.41], [3.32, 4.53, 37.55], [4.19, 2.94, 36.72], [1.96, 4.52, 36.15], [1.09, 2.94, 35.32], [0.18, 4.52, 34.51], [2.43, 2.95, 33.89], [3.32, 4.53, 33.05], [4.33, 2.97, 32.37], [2.07, 4.57, 31.52], [1.1, 2.9, 30.86], [0.27, 4.44, 30.0], [2.74, 6.11, 43.04], [3.28, 7.69, 42.05], [4.21, 6.11, 41.21], [1.97, 7.69, 40.66], [1.09, 6.11, 39.81], [0.22, 7.69, 38.95], [2.45, 6.11, 38.41], [3.32, 7.69, 37.55], [4.19, 6.11, 36.72], [1.96, 7.69, 36.15], [1.08, 6.1, 35.31], [0.2, 7.69, 34.49], [2.41, 6.1, 33.87], [3.31, 7.67, 33.05], [4.27, 6.08, 32.31], [1.97, 7.7, 31.59], [1.0, 6.19, 30.77], [4.34, 7.81, 30.27]], "largest_force_eV_per_A": 0.052}, "run_times": ["structure search with the learned potential PET-MAD and D3 (150 atoms): 441 s on 16 vCPUs (AMD EPYC).", "r²SCAN+rVV10 potentials and edges of a bulk crystal in our DFT code (24 atoms): 7 s on 16 vCPUs (AMD EPYC).", "HSE06 band edges of a bulk crystal in our DFT code (24 atoms): 12 s on 60 vCPUs (AMD EPYC).", "r²SCAN+rVV10 relaxation of a slab in our DFT code, 3 runs (54 to 150 atoms): 81 to 354 s each on 16 vCPUs (AMD EPYC).", "r²SCAN+rVV10 single point of a slab in our DFT code, 3 runs (54 to 150 atoms): 60 to 368 s each on 16 vCPUs (AMD EPYC)."]}